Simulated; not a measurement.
{"property": "local vibrational modes of a defect", "host": "silicon", "formula": "Si", "defect": "As on a site of Si paired with an interstitial Cl", "symbol": "As_Si–Cl_i", "charge": "0", "space_group_of_the_host": "Fd-3m", "series": ["Local modes of an interstitial Cl paired with another defect, in silicon", "Local modes of As_Si–Cl_i in silicon, by charge", "Local modes of As_Si–Cl_i(0) across hosts"], "method": "Every value is calculated by DFT, and not measured, in the plane-wave PAW program VASP 6.6.1, and is in the meta-GGA r²SCAN unless it's under another method's name. The cell has 216 sites, on the lattice of r²SCAN in our DFT code, with one mean-value k-point, a cutoff of 500 eV and the PAW files As_GW, Cl_GW and Si. Each run began with a rough one in PBEsol. The form and spin that it starts from were the lowest at this charge in HSE06, in a search of many sites, shapes and spins in our DFT code, on an earlier build, in which this charge is stable for some Fermi levels. That leaves out states whose carrier spreads into the host's bands. Such a search misses a lower form in about 4% of cases. r²SCAN relaxed that start, and moved the light atom (Cl#1) by ±0.02 Å along three axes. The other force constants began as the perfect supercell's in r²SCAN, with guessed springs for new bonds. Those that a local mode needs were then calculated, by further moves along it, until at least 95% of it lay along calculated moves. That analysis is by our own code. To compare methods, r²SCAN, the screened hybrid HSE06 and the GGAs PBEsol and RPBE were each set to relax the defect in a cell of 64 sites with one k-point, and to move it there along the highest of those modes, up to three (only the highest of a degenerate set), allowing for a small change in their shape. All keep that one lattice. Each method's own would change its values. There is no dispersion term, spin–orbit coupling, temperature or zero-point expansion of the lattice.", "lab_check": "For modes of heavier atoms, r²SCAN passed a check against 45 measured lines in semiconductors, with none in an oxide. It found no mode for one. Its harmonic values of the rest were 2.0% off on average and 9% at worst, and its changes between defects in one host were 8% off, with the right sign in 269 of the 270 that were over 3%. HSE06 was about 2% off, and PBEsol and RPBE 3 to 4% too low. Over both H and heavier atoms, 45 isotope shifts were 4.6% off. Most of the measured lines were read in abstracts, reviews and tables, and no mode in a gap of the host's bands was among them.", "known_error": "In four defects in silicon, a 2×2×2 k-mesh changed the local modes in this cell by at most 1.3%. But it changed the two of H beside Pt by 6% and 25%, and H beside Ag didn't converge on it, so a defect with a deep level and a soft bond can be much further off. Harder PAW files at 950 eV changed 115 defects' modes by 0.5% on average and 7% at most. Moving every atom changed three defects' by at most 0.2%. A mode near a band's edge can count as local in one cell and not in another, and one can be missed if it's weakly localised, above all in a gap, or if it lies mostly on a displaced neighbour. Under 1,000 cm⁻¹ HSE06's values, which come from its forces, are now and then rough. ", "definitions": "A local mode here lies outside the perfect crystal's phonon bands (over 1% above their top, or in a gap and 2.5% clear of them), and has at least 30% of its kinetic energy on the light atoms and their neighbours. The defect's other atoms may have modes of their own, which are given apart, and only where they were calculated and lie over 2% above the bands. The point group is that of the atoms within about 3 Å of the defect, to 0.05 Å. Modes that it makes degenerate are given as one, at their mean, since the cell's shape and its k-points can split them, and can lower the point group too. Wavenumbers are harmonic unless they're called anharmonic, and are for each element's commonest isotope. Whether a mode shows in infrared absorption or Raman scattering isn't calculated. A light atom's force constants and own wavenumbers are with every other atom held, along its three principal axes, and aren't lines of a spectrum. Its quartiles are those of the wavenumbers among which its kinetic energy along that axis is shared once all atoms move. Inside the host's bands these are rough, since they rest mostly on the perfect crystal's force constants, and are no sharp lines. A small v is a vacancy.", "structure_in_r²SCAN": {"shape": "One Cl lies between the sites, with 1 Si at 2.06 Å. One As lies between the sites, with 6 Si at 2.37 to 2.94 Å and 1 Cl at 2.70 Å. A 4-fold site of Si is empty, 1.22 Å from the Cl and 1.53 Å from the As. Those two atoms are 2.70 Å apart.", "point_group": "Cs", "atoms_Å": {"Cl#1": "0.000 0.000 0.000", "Si#2": "-0.963 1.546 0.957", "As#3": "1.746 -1.085 -1.751", "Si#4": "-2.095 -0.149 2.086"}, "largest_force_left_eV/Å": 0.008}, "electrons_in_r²SCAN": {"net_spin_μB": 0, "least_gap_within_one_spin_at_the_k_point_eV": 1.06, "energies_of_other_net_spins_above_it_unrelaxed_with_64_sites_and_one_k_point_eV": {"2 μB": 1.08}}, "top_of_the_host's_phonon_bands_in_r²SCAN": "519 cm⁻¹, from the force constants of a perfect cell of 216 sites.", "local_modes": [{"r²SCAN_wavenumber_cm⁻¹": 547, "degeneracy": 1, "lies": "5% above the host's phonon bands", "motion": "It mainly stretches Si#2–Cl#1.", "shares_of_its_kinetic_energy": {"Si#2": 0.43, "Cl#1": 0.39, "Si#4": 0.07}, "moves_for_a_longest_of_1": {"Cl#1": "0.44 -0.59 -0.44", "Si#2": "-0.27 0.93 0.25", "Si#4": "-0.29 0.05 0.28"}, "changes_of_bonds_with_those_moves": {"Cl#1–Si#2": 1.79}, "direction_of_Cl#1's_move": "8° from a ⟨111⟩ direction", "isotopes_in_r²SCAN": [{"change": "³⁷Cl in place of ³⁵Cl at Cl#1", "wavenumber_cm⁻¹": 542, "shift_cm⁻¹": -5.6}, {"change": "³⁰Si in place of ²⁸Si at Si#2", "wavenumber_cm⁻¹": 540, "shift_cm⁻¹": -7.6}], "by_method_with_64_sites_and_one_k_point_cm⁻¹": {"r²SCAN": 551, "HSE06": 559, "PBEsol": 526, "RPBE": 531, "r²SCAN with harder PAW files at 950 eV": 549}, "methods'_range_as_%_of_their_mean": 6.1}], "light_atoms_in_r²SCAN": [{"atom": "Cl#1", "neighbours_Å": {"Si#2": 2.057}, "principal_axes": [{"axis": "-0.53 0.66 0.53", "force_constant_eV/Å²": 22.6, "own_wavenumber_cm⁻¹": 419, "quartiles_cm⁻¹": [230, 470, 550]}, {"axis": "-0.46 -0.75 0.47", "force_constant_eV/Å²": 1.7, "own_wavenumber_cm⁻¹": 115, "quartiles_cm⁻¹": [70, 70, 120]}, {"axis": "0.71 0.01 0.70", "force_constant_eV/Å²": 0.47, "own_wavenumber_cm⁻¹": 61, "quartiles_cm⁻¹": [20, 20, 20]}]}], "bonds_by_method_with_64_sites_and_one_k_point_Å": {"Cl#1–Si#2": {"r²SCAN": 2.061, "HSE06": 2.06, "PBEsol": 2.093, "RPBE": 2.089, "r²SCAN with harder PAW files at 950 eV": 2.064}}, "host_crystal": {"primitive_cell_Å": ["0.0000 2.7221 -2.7221", "-2.7221 -2.7221 0.0000", "0.0000 2.7221 2.7221"], "supercell_matrices": {"216 sites": [[-3, -6, -3], [-3, 0, 3], [-3, 0, -3]], "64 sites": [[-2, -4, -2], [-2, 0, 2], [-2, 0, -2]]}}, "run_times": ["r²SCAN relaxation, force constants and local modes, in VASP, in the main cell (217 atoms): 2,205 s on 32 vCPUs (AMD EPYC).", "r²SCAN relaxation and displacements, in VASP, in the small cell (65 atoms): 233 s on 16 vCPUs (AMD EPYC).", "HSE06 relaxation and displacements, in VASP, in the small cell (65 atoms): 697 s on 16 vCPUs (AMD EPYC).", "PBEsol relaxation and displacements, in VASP, in the small cell (65 atoms): 98 s on 16 vCPUs (AMD EPYC).", "RPBE relaxation and displacements, in VASP, in the small cell (65 atoms): 134 s on 16 vCPUs (Intel Xeon).", "r²SCAN relaxation and displacements, in VASP, in the small cell, with harder PAW files at 950 eV (65 atoms): 5,183 s on 16 vCPUs (Intel Xeon).", "r²SCAN single point at another spin, in VASP, in the small cell (65 atoms): 49 s on 16 vCPUs (AMD EPYC)."]}